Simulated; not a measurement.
{"formula": "Ba3Bi4O", "space_group": "P2_1/c", "property": "band gap", "method": {"name": "HSE06, without phonons or spin–orbit coupling, but for the values that name the coupling", "program": "dft"}, "notes": ["HSE06's band edges were sought on its k-mesh, at points where the ground state's bands lie at or near their edges, and where its own levels pointed to a narrower gap. So a place that symmetry doesn't fix is usually taken from those bands, and is only rough.", "The change that spin–orbit coupling makes to the gap is from HSE06 made self-consistent with it.", "In our tests on 16 gaps under 4 eV, HSE06 with the coupling was 0.2 eV narrower than measured on average, and it can be 1 eV narrower in an ionic crystal.", "Coordinates of k are in the reciprocal axes of the conventional cell.", "The remaining notes are on the crystal's structure and ground state.", "The ground state's band edges weren't searched for again with spin–orbit coupling, so its gap with that may be too wide. The ground state's two gaps alone don't show whether spin–orbit coupling has inverted the bands."], "caution": "Some of these results are doubtful; see the notes after them.", "values": {"band_gap_eV": 0.17, "gap_type": "indirect, but nearly direct", "valence_top_at": "near k = (0.15, 0, 0.14)", "conduction_bottom_at": "near k = (0.25, 0, 0.01)", "least_direct_gap_eV": 0.2, "least_direct_gap_at": "near k = (0.21, 0, 0.05)", "band_gap_with_spin_orbit_eV": 0.11, "least_direct_gap_with_spin_orbit_eV": 0.12}, "structure": {"cell": {"a": 7.195, "b": 13.125, "c": 13.032, "beta": 112.5}, "sites": [["Ba", "4e", 0.1199, 0.0431, 0.2179], ["Ba", "4e", 0.2938, 0.2444, 0.9664], ["Ba", "4e", 0.3016, 0.5539, 0.0489], ["Bi", "4e", 0.1449, 0.1628, 0.68], ["Bi", "4e", 0.2218, 0.6661, 0.554], ["Bi", "4e", 0.2254, 0.7428, 0.775], ["Bi", "4e", 0.4288, 0.4861, 0.3584], ["O", "4e", 0.3333, 0.0793, 0.4144]], "relaxed_in": "r²SCAN+rVV10", "starting_structure": "a guess, made by putting other elements into another crystal's structure, and relaxing or resizing it with learned potentials"}, "ground_state": {"method": "r²SCAN+rVV10", "program": "dft", "energy_above_hull_meV_per_atom": 0, "band_gap_eV": 0.07, "band_gap_with_spin_orbit_eV": 0.08, "magnetic_order": "none"}, "notes_on_the_results": {"notes": ["At their nearest, the two edges' k-points lie 0.09 Å⁻¹ apart.", "In so narrow a gap the coupling may have inverted the bands, which this calculation doesn't check."], "on_the_method": {"known_error": "In our tests on 27 semiconductors to which it gave under 1 eV, HSE06 missed the measured gap by 0.2 eV on average."}}, "run_times": {"this_property": ["HSE06 single point with band energies, 7 runs (32 atoms): from 1.9 min (12 k-points, bands at 9 k-points) to 4.3 min (12 k-points, bands at 10 k-points) on 32 vCPUs, summing to 17 min.", "HSE06+SOC single point with band energies, 3 runs (32 atoms, 12 k-points): from 29 min (bands at 3 k-points) to 68 min (bands at 10 k-points) on 8 vCPUs (AMD EPYC), summing to 2.6 h.", "Together these used 30 vCPU-hours."]}}